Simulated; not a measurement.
{"series": "Selective deposition: each precursor on a layer of triazole [1,2,4-triazole] on amorphous Si₃N₄ with 4.3 NH₂ and 4.3 NH per nm²", "what_changes": "the precursor", "about": "These values are gathered from the members' own records, and the series may have further members that aren't given here. A pair of members is compared in the methods that have both. The methods disagree on it if two put it in opposite orders, each by more than any stated margin, and it's otherwise too close to tell if one is within that margin. Signs are counted likewise. A percentage is null where the mean size is within the margin. Agreement between methods doesn't show that they're right.", "quantities": [{"quantity": "the whole precursor's adsorption energy on the full layer, in eV", "methods_and_checks": ["Plane-wave PAW DFT on slabs in the DFT code. Learned potentials proposed the structures, r²SCAN+rVV10 converged them, and any other method is a single point on those. Energies have no zero-point terms. Each member has the fastest of its searched reactions, by transition-state theory at 250 °C and 10 Pa, so the sort can change along the series. A product can fall back until its by-product leaves, or until a further step uses it up, which is assumed to take a second. An H atom that splits off an arriving molecule on a metal is assumed not to return. The layer is one packing in a small periodic cell, on an ideal slab, and a missing molecule repeats in every cell. A real layer has a range of gaps, and boundaries and dirt, and can spread aside to make room. A co-reactant can also change it, as by hydrolysing a silane's remaining ligands. So these numbers don't say whether a real film grows. No barrier in a layer has been checked against a measurement. Forty cases on layers were searched again, from another seed and with twice the effort. In r²SCAN+rVV10, 76 bound states moved by 0.06 eV on average (5% of the binding), and three were lower by 0.2 to 0.9 eV. 126 reactions' tops moved by 0.15 eV (13% of their mean distance from the gas's level): 12 were lower by 0.2 to 1.3 eV, and 14 higher by 0.2 to 1.0. So the fastest rate at 250 °C moved over a hundredfold on 17 of 75 faces. Both searches share their potentials and their rules for sites, and can miss the same path. These are calculated steps on ideal slabs, and no forecast of whether or where a film grows, even where the methods agree. A rule that we built on such steps called 22 of 50 published cases of selective deposition rightly (44%), where always saying “no selectivity” gets 25."], "members": [{"member": "Hf(NMe₂)₄ [tetrakis(dimethylamido)hafnium]", "r²SCAN+rVV10": -1.17, "rev-vdW-DF2": -1.01, "optB88-vdW": -1.35, "HSE06-D3(BJ)": -1.12, "ωB97M-V": -1.28}, {"member": "Mo(CO)₆ [hexacarbonylmolybdenum]", "r²SCAN+rVV10": -0.66, "rev-vdW-DF2": -0.53, "optB88-vdW": -0.8, "HSE06-D3(BJ)": -0.68, "ωB97M-V": -0.75}, {"member": "MoCl₅ [molybdenum pentachloride]", "r²SCAN+rVV10": -1.53, "rev-vdW-DF2": -1.38, "optB88-vdW": -1.57, "HSE06-D3(BJ)": -1.56}, {"member": "MoO₂Cl₂ [dichlorodioxomolybdenum]", "r²SCAN+rVV10": -1.27, "rev-vdW-DF2": -1.09, "optB88-vdW": -1.29, "HSE06-D3(BJ)": -1.33, "ωB97M-V": -1.31}, {"member": "Ru(EtCp)₂ [bis(ethylcyclopentadienyl)ruthenium]", "r²SCAN+rVV10": -0.89, "rev-vdW-DF2": -0.8, "optB88-vdW": -1.09, "HSE06-D3(BJ)": -0.95, "ωB97M-V": -1.01}, {"member": "Ru(tmm)(CO)₃ [tricarbonyl(trimethylenemethane)ruthenium]", "r²SCAN+rVV10": -0.69, "rev-vdW-DF2": -0.58, "optB88-vdW": -0.83, "HSE06-D3(BJ)": -0.68}, {"member": "RuO₄ [ruthenium tetroxide]", "r²SCAN+rVV10": -0.68, "rev-vdW-DF2": -0.48, "optB88-vdW": -0.68, "HSE06-D3(BJ)": -0.64}]}, {"quantity": "the energy of the fastest reaction's top on the full layer, from the reactants, in eV", "methods_and_checks": ["Plane-wave PAW DFT on slabs in the DFT code. Learned potentials proposed the structures, r²SCAN+rVV10 converged them, and any other method is a single point on those. Energies have no zero-point terms. Each member has the fastest of its searched reactions, by transition-state theory at 250 °C and 10 Pa, so the sort can change along the series. A product can fall back until its by-product leaves, or until a further step uses it up, which is assumed to take a second. An H atom that splits off an arriving molecule on a metal is assumed not to return. The layer is one packing in a small periodic cell, on an ideal slab, and a missing molecule repeats in every cell. A real layer has a range of gaps, and boundaries and dirt, and can spread aside to make room. A co-reactant can also change it, as by hydrolysing a silane's remaining ligands. So these numbers don't say whether a real film grows. No barrier in a layer has been checked against a measurement. Forty cases on layers were searched again, from another seed and with twice the effort. In r²SCAN+rVV10, 76 bound states moved by 0.06 eV on average (5% of the binding), and three were lower by 0.2 to 0.9 eV. 126 reactions' tops moved by 0.15 eV (13% of their mean distance from the gas's level): 12 were lower by 0.2 to 1.3 eV, and 14 higher by 0.2 to 1.0. So the fastest rate at 250 °C moved over a hundredfold on 17 of 75 faces. Both searches share their potentials and their rules for sites, and can miss the same path. These are calculated steps on ideal slabs, and no forecast of whether or where a film grows, even where the methods agree. A rule that we built on such steps called 22 of 50 published cases of selective deposition rightly (44%), where always saying “no selectivity” gets 25."], "members": [{"member": "Hf(NMe₂)₄ [tetrakis(dimethylamido)hafnium]", "note": "N–H* + Hf(NMe₂)₄ → N–Hf(NMe₂)₃* + HNMe₂. It rises to its products."}, {"member": "Mo(CO)₆ [hexacarbonylmolybdenum]", "note": "[C₂H₂N₃]* + Mo(CO)₆ → [C₂H₂N₃]Mo(CO)₅* + CO, where the inhibitor's group is in square brackets.", "r²SCAN+rVV10": 0.64, "rev-vdW-DF2": 0.76, "optB88-vdW": 0.47, "HSE06-D3(BJ)": 0.63, "ωB97M-V": 0.53}, {"member": "MoCl₅ [molybdenum pentachloride]", "note": "[C₂H₂N₃]* + MoCl₅ → Cl* + [C₂H₂N₃]MoCl₄, where the inhibitor's group is in square brackets. Its top is a constrained structure, and no saddle.", "r²SCAN+rVV10": 0.95, "rev-vdW-DF2": 1.0, "optB88-vdW": 0.8, "HSE06-D3(BJ)": 0.97}, {"member": "MoO₂Cl₂ [dichlorodioxomolybdenum]", "note": "N–H* + MoO₂Cl₂ → N–MoO₂Cl* + HCl. Somewhere on its path other bonds changed too, or an inhibitor was pushed up.", "r²SCAN+rVV10": 0.45, "rev-vdW-DF2": 0.6, "optB88-vdW": 0.45, "HSE06-D3(BJ)": 0.4, "ωB97M-V": 0.5}, {"member": "Ru(EtCp)₂ [bis(ethylcyclopentadienyl)ruthenium]", "note": "N–H* + Ru(EtCp)₂ → N–Ru(EtCp)* + EtCpH.", "r²SCAN+rVV10": 2.36, "rev-vdW-DF2": 2.41, "optB88-vdW": 2.07, "HSE06-D3(BJ)": 2.53, "ωB97M-V": 2.53}, {"member": "Ru(tmm)(CO)₃ [tricarbonyl(trimethylenemethane)ruthenium]", "note": "Ru(tmm)(CO)₃ → Ru(tmm)(CO)₂* + CO. Its product has no bond to the surface, and may desorb.", "r²SCAN+rVV10": 1.33, "rev-vdW-DF2": 1.47, "optB88-vdW": 1.08, "HSE06-D3(BJ)": 1.34}, {"member": "RuO₄ [ruthenium tetroxide]", "note": "[C₂HN₃]H* + RuO₄ → [C₂HN₃]ORuO₂(OH)*, where the inhibitor's group is in square brackets.", "r²SCAN+rVV10": 0.62, "rev-vdW-DF2": 0.68, "optB88-vdW": 0.58, "HSE06-D3(BJ)": 0.61}]}, {"quantity": "the whole precursor's adsorption energy on the layer with one molecule missing, in eV", "methods_and_checks": ["Plane-wave PAW DFT on slabs in the DFT code. Learned potentials proposed the structures, r²SCAN+rVV10 converged them, and any other method is a single point on those. Energies have no zero-point terms. Each member has the fastest of its searched reactions, by transition-state theory at 250 °C and 10 Pa, so the sort can change along the series. A product can fall back until its by-product leaves, or until a further step uses it up, which is assumed to take a second. An H atom that splits off an arriving molecule on a metal is assumed not to return. The layer is one packing in a small periodic cell, on an ideal slab, and a missing molecule repeats in every cell. A real layer has a range of gaps, and boundaries and dirt, and can spread aside to make room. A co-reactant can also change it, as by hydrolysing a silane's remaining ligands. So these numbers don't say whether a real film grows. No barrier in a layer has been checked against a measurement. Forty cases on layers were searched again, from another seed and with twice the effort. In r²SCAN+rVV10, 76 bound states moved by 0.06 eV on average (5% of the binding), and three were lower by 0.2 to 0.9 eV. 126 reactions' tops moved by 0.15 eV (13% of their mean distance from the gas's level): 12 were lower by 0.2 to 1.3 eV, and 14 higher by 0.2 to 1.0. So the fastest rate at 250 °C moved over a hundredfold on 17 of 75 faces. Both searches share their potentials and their rules for sites, and can miss the same path. These are calculated steps on ideal slabs, and no forecast of whether or where a film grows, even where the methods agree. A rule that we built on such steps called 22 of 50 published cases of selective deposition rightly (44%), where always saying “no selectivity” gets 25."], "members": [{"member": "Hf(NMe₂)₄ [tetrakis(dimethylamido)hafnium]", "r²SCAN+rVV10": -1.36, "rev-vdW-DF2": -1.06, "optB88-vdW": -1.45, "HSE06-D3(BJ)": -1.17, "ωB97M-V": -1.58}, {"member": "Mo(CO)₆ [hexacarbonylmolybdenum]", "r²SCAN+rVV10": -0.72, "rev-vdW-DF2": -0.61, "optB88-vdW": -0.87, "HSE06-D3(BJ)": -0.78, "ωB97M-V": -0.79}, {"member": "MoCl₅ [molybdenum pentachloride]", "r²SCAN+rVV10": -1.61, "rev-vdW-DF2": -1.47, "optB88-vdW": -1.66, "HSE06-D3(BJ)": -1.69}, {"member": "MoO₂Cl₂ [dichlorodioxomolybdenum]", "r²SCAN+rVV10": -1.45, "rev-vdW-DF2": -1.24, "optB88-vdW": -1.43, "HSE06-D3(BJ)": -1.44, "ωB97M-V": -1.57}, {"member": "Ru(EtCp)₂ [bis(ethylcyclopentadienyl)ruthenium]", "r²SCAN+rVV10": -1.12, "rev-vdW-DF2": -0.96, "optB88-vdW": -1.36, "HSE06-D3(BJ)": -1.13, "ωB97M-V": -1.32}, {"member": "Ru(tmm)(CO)₃ [tricarbonyl(trimethylenemethane)ruthenium]", "r²SCAN+rVV10": -0.81, "rev-vdW-DF2": -0.7, "optB88-vdW": -0.96, "HSE06-D3(BJ)": -0.8, "ωB97M-V": -0.86}, {"member": "RuO₄ [ruthenium tetroxide]", "r²SCAN+rVV10": -0.63, "rev-vdW-DF2": -0.52, "optB88-vdW": -0.71, "HSE06-D3(BJ)": -0.62}]}, {"quantity": "the energy of the fastest reaction's top on the layer with one molecule missing, from the reactants, in eV", "methods_and_checks": ["Plane-wave PAW DFT on slabs in the DFT code. Learned potentials proposed the structures, r²SCAN+rVV10 converged them, and any other method is a single point on those. Energies have no zero-point terms. Each member has the fastest of its searched reactions, by transition-state theory at 250 °C and 10 Pa, so the sort can change along the series. A product can fall back until its by-product leaves, or until a further step uses it up, which is assumed to take a second. An H atom that splits off an arriving molecule on a metal is assumed not to return. The layer is one packing in a small periodic cell, on an ideal slab, and a missing molecule repeats in every cell. A real layer has a range of gaps, and boundaries and dirt, and can spread aside to make room. A co-reactant can also change it, as by hydrolysing a silane's remaining ligands. So these numbers don't say whether a real film grows. No barrier in a layer has been checked against a measurement. Forty cases on layers were searched again, from another seed and with twice the effort. In r²SCAN+rVV10, 76 bound states moved by 0.06 eV on average (5% of the binding), and three were lower by 0.2 to 0.9 eV. 126 reactions' tops moved by 0.15 eV (13% of their mean distance from the gas's level): 12 were lower by 0.2 to 1.3 eV, and 14 higher by 0.2 to 1.0. So the fastest rate at 250 °C moved over a hundredfold on 17 of 75 faces. Both searches share their potentials and their rules for sites, and can miss the same path. These are calculated steps on ideal slabs, and no forecast of whether or where a film grows, even where the methods agree. A rule that we built on such steps called 22 of 50 published cases of selective deposition rightly (44%), where always saying “no selectivity” gets 25."], "members": [{"member": "Hf(NMe₂)₄ [tetrakis(dimethylamido)hafnium]", "note": "N–H* + Hf(NMe₂)₄ → N–Hf(NMe₂)₃* + HNMe₂.", "r²SCAN+rVV10": -0.14, "rev-vdW-DF2": 0.11, "optB88-vdW": -0.29, "HSE06-D3(BJ)": -0.09, "ωB97M-V": -0.23}, {"member": "Mo(CO)₆ [hexacarbonylmolybdenum]", "note": "[C₂H₂N₃]* + Mo(CO)₆ → [C₂H₂N₃]Mo(CO)₅* + CO, where the inhibitor's group is in square brackets.", "r²SCAN+rVV10": 0.61, "rev-vdW-DF2": 0.74, "optB88-vdW": 0.45, "HSE06-D3(BJ)": 0.61, "ωB97M-V": 0.48}, {"member": "MoCl₅ [molybdenum pentachloride]", "note": "N–H* + MoCl₅ → N–MoCl₄* + HCl.", "r²SCAN+rVV10": -0.08, "rev-vdW-DF2": 0.07, "optB88-vdW": -0.19, "HSE06-D3(BJ)": -0.25}, {"member": "MoO₂Cl₂ [dichlorodioxomolybdenum]", "note": "N–H* + MoO₂Cl₂ → N–MoO₂Cl* + HCl. Somewhere on its path other bonds changed too, or an inhibitor was pushed up.", "r²SCAN+rVV10": 0.26, "rev-vdW-DF2": 0.4, "optB88-vdW": 0.26, "HSE06-D3(BJ)": 0.05, "ωB97M-V": 0.44}, {"member": "Ru(EtCp)₂ [bis(ethylcyclopentadienyl)ruthenium]", "note": "N–H* + Ru(EtCp)₂ → N–Ru(EtCp)* + EtCpH.", "r²SCAN+rVV10": 2.07, "rev-vdW-DF2": 2.12, "optB88-vdW": 1.74, "HSE06-D3(BJ)": 2.23, "ωB97M-V": 2.27}, {"member": "Ru(tmm)(CO)₃ [tricarbonyl(trimethylenemethane)ruthenium]", "note": "[C₂H₂N₃]* + Ru(tmm)(CO)₃ → [C₂H₂N₃]Ru(tmm)(CO)₂* + CO, where the inhibitor's group is in square brackets. Its top is a constrained structure, and no saddle.", "r²SCAN+rVV10": 0.26, "rev-vdW-DF2": 0.36, "optB88-vdW": 0.11, "HSE06-D3(BJ)": 0.34, "ωB97M-V": 0.21}, {"member": "RuO₄ [ruthenium tetroxide]", "note": "[C₂HN₃]H* + RuO₄ → [C₂HN₃]ORuO₂(OH)*, where the inhibitor's group is in square brackets.", "r²SCAN+rVV10": 0.52, "rev-vdW-DF2": 0.61, "optB88-vdW": 0.5, "HSE06-D3(BJ)": 0.47}]}]}